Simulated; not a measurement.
{"series": "Thermal ALD from Rh(hfac)(CO)2 and NH3", "what_changes": "the film or its face", "about": "These values are gathered from the members' own records, and the series may have further members that aren't given here. A pair of members is compared in the methods that have both. The methods disagree on it if two put it in opposite orders, each by more than any stated margin, and it's otherwise too close to tell if one is within that margin. Signs are counted likewise. A percentage is null where the mean size is within the margin. Agreement between methods doesn't show that they're right.", "quantities": [{"quantity": "the lowest temperature at which the film grows, limited or not, in K", "methods_and_checks": ["Our own mean-field simulations of thermal ALD on one face of the film, every 25 °C from 50 to 650 °C, with rate constants from plane-wave DFT: rev-vdW-DF2's structures and vibrations, and each functional's single points. Doses are 10 Pa of the precursor for 2 s and 100 Pa of each co-reactant for 10 s. optB88-vdW is close kin to rev-vdW-DF2, and RPBE has no dispersion, which can give a molecule a false barrier to landing. The model has only the film's own surface and buries free carbon only where a quantity says so, so it can miss the decomposition that ends a real window. It assumes that by-products never return, so that an uphill cycle can run, that a dose of Si or B limits itself, and that just one layer of a compound film can react in a cycle, and mixes freely. It also assumes that H and a co-reactant's own species don't crowd the precursor's, though in DFT's layers they do. Many windows rest on that, so a note gives rev-vdW-DF2's value with shared crowding where it differs. Each cycle has its own list of steps, whose choice can change a carbon-bearing precursor's growth hundreds of times, and decide whether there is any. A full layer can jam, since a step's products need their whole size in it, which can give a false lack of growth. Growth can be very sensitive to those sizes: making one residue 7% smaller cut one cycle's a hundredfold, and giving fragments that differ only in H their own sizes, in place of one, moved some onsets by over 200 K, in several functionals alike. Growth counts as the film's where it's near its composition, the precursor doesn't go on depositing with its residues, and no one foreign solid stays favoured, with over one atom a nm² of its foreign elements on the face, through all the doses (in unlimited growth, the precursor's) of the last cycle, or of most of the last ones where they swing. One usually is after some dose, so a real film may be impure. Growth doesn't count as self-limited where a longer dose of the precursor, or of a co-reactant with Al or Zn, was found to raise the deposit steeply, to several layers. All four functionals put every checked deposition from a halide, a carbonyl or RuO4 too far uphill, by about half of its enthalpy's mean size, so a lack of growth, or etching, may be false even where they agree. This model missed our pass mark against published processes (70% of each outcome right, and temperatures within 50 K, better than guessing their median and 75% in order). So did an earlier version, whose cases guided its changes. It ran at its own doses, on flat faces, and is fitted to no case, but wasn't built blind to any. Growth counted, self-limited or not, at any temperature that the paper tried, unless one foreign solid stayed favoured. The figures are rev-vdW-DF2's. Its new cases are too few for a pass. Of 6 processes that grew the metal, it grew it in 3, but all of those are just old cases with one more dose. In 6 that grew an oxide or a nitride, it grew no metal, but nothing else either. For 7 precursors, its temperatures of decomposition were a mean 219 K from the published ones (42% of the absolute temperature; +162 K with its sign), or 120 K (23%; +40 K) if their carbon can become graphite, against 85 K for guessing their median. Many of the published ones are only upper bounds, and one is disputed. On the old cases, which are no test of the changes, it grew the metal in 19 of the 24 that did (RPBE in 4, and rev-vdW-DF2 in 2 if every adsorbate crowds every other), and wrongly in 3 of the 11 that didn't. It was off by 78 K (16%; +58 K) in 18 lowest reported temperatures of growth, against 47 K for guessing, and by 267 K (50%; +255 K) in 8 of decomposition, or 126 K (24%; +37 K) with graphite, against 86 K. Temperatures outside 50 to 650 °C count as those ends, and without graphite 9 of the 15 precursors didn't decompose below 650 °C. Most of the processes that grew the metal burn the ligands of Ru, Rh or Ir, and none confirms the model's growth from a chloride, or of a silicide or an aluminide. The model also missed our pass mark on published processes for Co, Cu, Ni, Pt, W and four nitrides, with no silicide or aluminide among them. They were listed beforehand, but the model was then changed after runs on closely related cycles, and a few weren't calculated. In rev-vdW-DF2 it grew the metal in 13 of 15 that did (7 if every adsorbate crowds every other, and 4 in RPBE), though two of those were only a Cu precursor's own decomposition. The count stayed at 13 until more of nitrogen's steps were added, which made it 14, but that came after these results had been seen, so the gain is no test. It grew the metal in just 2 of 12 more that had been set aside as poorer tests. It grew a conducting nitride in 2 of 10 that did, and only from 450 °C. Of 28 that gave an oxide, another nitride or nothing, it wrongly grew the conductor in 11 (4 with that crowding), and nothing in 14. With O₂ or O₃ as the only co-reactant, all 12 processes of Co, Cu, Ni and W really gave oxides, but it gave the metal in 7. It was off by a mean 122 K (23% of the absolute temperature; +89 K with its sign) in 11 lowest reported temperatures of growth, most of all on the nitrides, against 79 K for guessing their median. In 11 temperatures of decomposition, many only bounds and none on Cu or Ni, it was off by 264 K (51%; +264 K), or 135 K (26%; +84 K) with graphite, against 66 K. Those figures count as 650 °C the 2 that didn't grow below that, and the 7 that didn't decompose (1 with graphite)."], "members": [{"member": "Rh(100)", "note": "With shared crowding, none. The cycles already deposit from 698 K in r²SCAN+rVV10 (solid C) and 723 K in optB88-vdW (solid C), and only the favouring of that solid keeps this from counting. How much of it would form wasn't calculated. At 425 °C rev-vdW-DF2 favours solid C after Rh(hfac)(CO)2, by 0.60 eV an atom. The model keeps such atoms on top, for another dose to remove, so a real film may be less pure, or that solid. The precursor's carbon has no sink in the model's main runs, so any that stays shuts the face, and limits the growth by assumption. A lack of deposition by the precursor alone, or a window's upper end, is therefore no sign that it's stable. In the other limit, if its carbon can also become graphite with no barrier, which may be too easy, the precursor alone still stops up to 650 °C in rev-vdW-DF2. Other residues, or fragments that don't reach bare C, can still shut the face, so that is no sign of stability either. At 400 °C in optB88-vdW the cycles don't settle, but swing, and their mean is given. Such swings need the model's uniform layer, and may not be real. Near or below the simulated amounts of N*, DFT's layers rebuild the face or react, so their saturation is unsure, and a real face may go on reacting.", "rev-vdW-DF2": 698.0, "r²SCAN+rVV10": 748.0, "optB88-vdW": 773.0, "RPBE": 823.0}, {"member": "Rh(111)", "note": "With shared crowding, 673 K. The cycles already deposit from 498 K in rev-vdW-DF2 (solid C), 523 K in r²SCAN+rVV10 (solid C) and 548 K in optB88-vdW (solid C), and only the favouring of that solid keeps this from counting. How much of it would form wasn't calculated. At 375 °C rev-vdW-DF2 favours solid RhF3 after Rh(hfac)(CO)2, by 0.03 eV an atom. The model keeps such atoms on top, for another dose to remove, so a real film may be less pure, or that solid. The precursor's carbon has no sink in the model's main runs, so any that stays shuts the face, and limits the growth by assumption. A lack of deposition by the precursor alone, or a window's upper end, is therefore no sign that it's stable. In the other limit, if its carbon can also become graphite with no barrier, which may be too easy, the precursor alone still stops up to 650 °C in rev-vdW-DF2. Other residues, or fragments that don't reach bare C, can still shut the face, so that is no sign of stability either.", "rev-vdW-DF2": 598.0, "r²SCAN+rVV10": 648.0, "optB88-vdW": 598.0, "RPBE": 873.0}, {"member": "Rh(211)", "note": "With shared crowding, 648 K. The cycles already deposit from 548 K in rev-vdW-DF2 (solid C), 573 K in r²SCAN+rVV10 (solid C), 523 K in optB88-vdW (solid C) and 473 K in RPBE (solid C), and only the favouring of that solid keeps this from counting. How much of it would form wasn't calculated. At 375 °C rev-vdW-DF2 favours solid C after Rh(hfac)(CO)2, by 0.86 eV an atom. The model keeps such atoms on top, for another dose to remove, so a real film may be less pure, or that solid. In the model all sites are alike, and each fragment and top has the best place that was found, so on this face every site can act as the step's edge, and the terraces have no paths of their own. As the precursor lands, a ligand already lets go of much of its hold on the metal, so its binding includes that, and its first barriers aren't those of the whole molecule. Whether a search finds such a form is partly chance, and can make similar precursors' binding differ by over 2 eV. The precursor's carbon has no sink in the model's main runs, so any that stays shuts the face, and limits the growth by assumption. A lack of deposition by the precursor alone, or a window's upper end, is therefore no sign that it's stable. In the other limit, if its carbon can also become graphite with no barrier, which may be too easy, the precursor alone still stops up to 650 °C in rev-vdW-DF2. Other residues, or fragments that don't reach bare C, can still shut the face, so that is no sign of stability either. At 275 °C in optB88-vdW the cycles don't settle, but swing, and their mean is given. Such swings need the model's uniform layer, and may not be real.", "rev-vdW-DF2": 598.0, "r²SCAN+rVV10": 648.0, "optB88-vdW": 623.0, "RPBE": 523.0}], "agreement": {"margin": 25.0, "all methods but RPBE": {"on_each_member's_sign": {"agree": 3, "disagree": 0}, "on_each_pair's_order": {"agree": 2, "disagree": 0, "too_close_to_tell": 1}}, "all methods": {"on_each_member's_sign": {"agree": 3, "disagree": 0}, "on_each_pair's_order": {"agree": 1, "disagree": 1, "too_close_to_tell": 1}}, "r²SCAN+rVV10 against rev-vdW-DF2": {"on_each_member's_sign": {"agree": 3, "disagree": 0}, "on_each_pair's_order": {"agree": 2, "disagree": 0, "too_close_to_tell": 1}, "mean_difference": 50.0, "mean_absolute_difference_as_percent_of_the_mean_size": 7.9, "mean_absolute_difference_in_changes_between_members_as_percent_of_their_mean_size": 0.0}, "optB88-vdW against rev-vdW-DF2": {"on_each_member's_sign": {"agree": 3, "disagree": 0}, "on_each_pair's_order": {"agree": 2, "disagree": 0, "too_close_to_tell": 1}, "mean_difference": 33.3, "mean_absolute_difference_as_percent_of_the_mean_size": 5.3, "mean_absolute_difference_in_changes_between_members_as_percent_of_their_mean_size": 75.0}, "RPBE against rev-vdW-DF2": {"on_each_member's_sign": {"agree": 3, "disagree": 0}, "on_each_pair's_order": {"agree": 1, "disagree": 1, "too_close_to_tell": 1}, "mean_difference": 108.0, "mean_absolute_difference_as_percent_of_the_mean_size": 25.1, "mean_absolute_difference_in_changes_between_members_as_percent_of_their_mean_size": 350.0}}}, {"quantity": "the lowest temperature at which one dose of the precursor by itself leaves a C atom a nm² in broken ligands, in K", "methods_and_checks": ["Our own mean-field simulations of thermal ALD on one face of the film, every 25 °C from 50 to 650 °C, with rate constants from plane-wave DFT: rev-vdW-DF2's structures and vibrations, and each functional's single points. Doses are 10 Pa of the precursor for 2 s and 100 Pa of each co-reactant for 10 s. optB88-vdW is close kin to rev-vdW-DF2, and RPBE has no dispersion, which can give a molecule a false barrier to landing. The model has only the film's own surface and buries free carbon only where a quantity says so, so it can miss the decomposition that ends a real window. It assumes that by-products never return, so that an uphill cycle can run, that a dose of Si or B limits itself, and that just one layer of a compound film can react in a cycle, and mixes freely. It also assumes that H and a co-reactant's own species don't crowd the precursor's, though in DFT's layers they do. Many windows rest on that, so a note gives rev-vdW-DF2's value with shared crowding where it differs. Each cycle has its own list of steps, whose choice can change a carbon-bearing precursor's growth hundreds of times, and decide whether there is any. A full layer can jam, since a step's products need their whole size in it, which can give a false lack of growth. Growth can be very sensitive to those sizes: making one residue 7% smaller cut one cycle's a hundredfold, and giving fragments that differ only in H their own sizes, in place of one, moved some onsets by over 200 K, in several functionals alike. Growth counts as the film's where it's near its composition, the precursor doesn't go on depositing with its residues, and no one foreign solid stays favoured, with over one atom a nm² of its foreign elements on the face, through all the doses (in unlimited growth, the precursor's) of the last cycle, or of most of the last ones where they swing. One usually is after some dose, so a real film may be impure. Growth doesn't count as self-limited where a longer dose of the precursor, or of a co-reactant with Al or Zn, was found to raise the deposit steeply, to several layers. All four functionals put every checked deposition from a halide, a carbonyl or RuO4 too far uphill, by about half of its enthalpy's mean size, so a lack of growth, or etching, may be false even where they agree. This model missed our pass mark against published processes (70% of each outcome right, and temperatures within 50 K, better than guessing their median and 75% in order). So did an earlier version, whose cases guided its changes. It ran at its own doses, on flat faces, and is fitted to no case, but wasn't built blind to any. Growth counted, self-limited or not, at any temperature that the paper tried, unless one foreign solid stayed favoured. The figures are rev-vdW-DF2's. Its new cases are too few for a pass. Of 6 processes that grew the metal, it grew it in 3, but all of those are just old cases with one more dose. In 6 that grew an oxide or a nitride, it grew no metal, but nothing else either. For 7 precursors, its temperatures of decomposition were a mean 219 K from the published ones (42% of the absolute temperature; +162 K with its sign), or 120 K (23%; +40 K) if their carbon can become graphite, against 85 K for guessing their median. Many of the published ones are only upper bounds, and one is disputed. On the old cases, which are no test of the changes, it grew the metal in 19 of the 24 that did (RPBE in 4, and rev-vdW-DF2 in 2 if every adsorbate crowds every other), and wrongly in 3 of the 11 that didn't. It was off by 78 K (16%; +58 K) in 18 lowest reported temperatures of growth, against 47 K for guessing, and by 267 K (50%; +255 K) in 8 of decomposition, or 126 K (24%; +37 K) with graphite, against 86 K. Temperatures outside 50 to 650 °C count as those ends, and without graphite 9 of the 15 precursors didn't decompose below 650 °C. Most of the processes that grew the metal burn the ligands of Ru, Rh or Ir, and none confirms the model's growth from a chloride, or of a silicide or an aluminide. The model also missed our pass mark on published processes for Co, Cu, Ni, Pt, W and four nitrides, with no silicide or aluminide among them. They were listed beforehand, but the model was then changed after runs on closely related cycles, and a few weren't calculated. In rev-vdW-DF2 it grew the metal in 13 of 15 that did (7 if every adsorbate crowds every other, and 4 in RPBE), though two of those were only a Cu precursor's own decomposition. The count stayed at 13 until more of nitrogen's steps were added, which made it 14, but that came after these results had been seen, so the gain is no test. It grew the metal in just 2 of 12 more that had been set aside as poorer tests. It grew a conducting nitride in 2 of 10 that did, and only from 450 °C. Of 28 that gave an oxide, another nitride or nothing, it wrongly grew the conductor in 11 (4 with that crowding), and nothing in 14. With O₂ or O₃ as the only co-reactant, all 12 processes of Co, Cu, Ni and W really gave oxides, but it gave the metal in 7. It was off by a mean 122 K (23% of the absolute temperature; +89 K with its sign) in 11 lowest reported temperatures of growth, most of all on the nitrides, against 79 K for guessing their median. In 11 temperatures of decomposition, many only bounds and none on Cu or Ni, it was off by 264 K (51%; +264 K), or 135 K (26%; +84 K) with graphite, against 66 K. Those figures count as 650 °C the 2 that didn't grow below that, and the 7 that didn't decompose (1 with graphite)."], "members": [{"member": "Rh(100)", "note": "Perhaps lower in rev-vdW-DF2, r²SCAN+rVV10, optB88-vdW and RPBE. The precursor's carbon has no sink in the model's main runs, so any that stays shuts the face, and limits the growth by assumption. A lack of deposition by the precursor alone, or a window's upper end, is therefore no sign that it's stable. In the other limit, if its carbon can also become graphite with no barrier, which may be too easy, the precursor alone still stops up to 650 °C in rev-vdW-DF2. Other residues, or fragments that don't reach bare C, can still shut the face, so that is no sign of stability either.", "rev-vdW-DF2": 323.0, "r²SCAN+rVV10": 323.0, "optB88-vdW": 323.0, "RPBE": 323.0}, {"member": "Rh(111)", "note": "Perhaps lower in rev-vdW-DF2 and optB88-vdW. The precursor's carbon has no sink in the model's main runs, so any that stays shuts the face, and limits the growth by assumption. A lack of deposition by the precursor alone, or a window's upper end, is therefore no sign that it's stable. In the other limit, if its carbon can also become graphite with no barrier, which may be too easy, the precursor alone still stops up to 650 °C in rev-vdW-DF2. Other residues, or fragments that don't reach bare C, can still shut the face, so that is no sign of stability either.", "rev-vdW-DF2": 323.0, "r²SCAN+rVV10": 348.0, "optB88-vdW": 323.0, "RPBE": 498.0}, {"member": "Rh(211)", "note": "Perhaps lower in rev-vdW-DF2, r²SCAN+rVV10, optB88-vdW and RPBE. In the model all sites are alike, and each fragment and top has the best place that was found, so on this face every site can act as the step's edge, and the terraces have no paths of their own. As the precursor lands, a ligand already lets go of much of its hold on the metal, so its binding includes that, and its first barriers aren't those of the whole molecule. Whether a search finds such a form is partly chance, and can make similar precursors' binding differ by over 2 eV. The precursor's carbon has no sink in the model's main runs, so any that stays shuts the face, and limits the growth by assumption. A lack of deposition by the precursor alone, or a window's upper end, is therefore no sign that it's stable. In the other limit, if its carbon can also become graphite with no barrier, which may be too easy, the precursor alone still stops up to 650 °C in rev-vdW-DF2. Other residues, or fragments that don't reach bare C, can still shut the face, so that is no sign of stability either.", "rev-vdW-DF2": 323.0, "r²SCAN+rVV10": 323.0, "optB88-vdW": 323.0, "RPBE": 323.0}], "agreement": {"margin": 25.0, "all methods but RPBE": {"on_each_member's_sign": {"agree": 3, "disagree": 0}, "on_each_pair's_order": {"agree": 0, "disagree": 0, "too_close_to_tell": 3}}, "all methods": {"on_each_member's_sign": {"agree": 3, "disagree": 0}, "on_each_pair's_order": {"agree": 0, "disagree": 0, "too_close_to_tell": 3}}, "r²SCAN+rVV10 against rev-vdW-DF2": {"on_each_member's_sign": {"agree": 3, "disagree": 0}, "on_each_pair's_order": {"agree": 0, "disagree": 0, "too_close_to_tell": 3}, "mean_difference": 8.33, "mean_absolute_difference_as_percent_of_the_mean_size": 2.6, "mean_absolute_difference_in_changes_between_members_as_percent_of_their_mean_size": null}, "optB88-vdW against rev-vdW-DF2": {"on_each_member's_sign": {"agree": 3, "disagree": 0}, "on_each_pair's_order": {"agree": 0, "disagree": 0, "too_close_to_tell": 3}, "mean_difference": 0.0, "mean_absolute_difference_as_percent_of_the_mean_size": 0.0, "mean_absolute_difference_in_changes_between_members_as_percent_of_their_mean_size": null}, "RPBE against rev-vdW-DF2": {"on_each_member's_sign": {"agree": 3, "disagree": 0}, "on_each_pair's_order": {"agree": 0, "disagree": 0, "too_close_to_tell": 3}, "mean_difference": 58.3, "mean_absolute_difference_as_percent_of_the_mean_size": 18.1, "mean_absolute_difference_in_changes_between_members_as_percent_of_their_mean_size": null}}}, {"quantity": "the width of the film's window of self-limited growth up to 400 °C, in K (25 for each temperature in it)", "methods_and_checks": ["Our own mean-field simulations of thermal ALD on one face of the film, every 25 °C from 50 to 650 °C, with rate constants from plane-wave DFT: rev-vdW-DF2's structures and vibrations, and each functional's single points. Doses are 10 Pa of the precursor for 2 s and 100 Pa of each co-reactant for 10 s. optB88-vdW is close kin to rev-vdW-DF2, and RPBE has no dispersion, which can give a molecule a false barrier to landing. The model has only the film's own surface and buries free carbon only where a quantity says so, so it can miss the decomposition that ends a real window. It assumes that by-products never return, so that an uphill cycle can run, that a dose of Si or B limits itself, and that just one layer of a compound film can react in a cycle, and mixes freely. It also assumes that H and a co-reactant's own species don't crowd the precursor's, though in DFT's layers they do. Many windows rest on that, so a note gives rev-vdW-DF2's value with shared crowding where it differs. Each cycle has its own list of steps, whose choice can change a carbon-bearing precursor's growth hundreds of times, and decide whether there is any. A full layer can jam, since a step's products need their whole size in it, which can give a false lack of growth. Growth can be very sensitive to those sizes: making one residue 7% smaller cut one cycle's a hundredfold, and giving fragments that differ only in H their own sizes, in place of one, moved some onsets by over 200 K, in several functionals alike. Growth counts as the film's where it's near its composition, the precursor doesn't go on depositing with its residues, and no one foreign solid stays favoured, with over one atom a nm² of its foreign elements on the face, through all the doses (in unlimited growth, the precursor's) of the last cycle, or of most of the last ones where they swing. One usually is after some dose, so a real film may be impure. Growth doesn't count as self-limited where a longer dose of the precursor, or of a co-reactant with Al or Zn, was found to raise the deposit steeply, to several layers. All four functionals put every checked deposition from a halide, a carbonyl or RuO4 too far uphill, by about half of its enthalpy's mean size, so a lack of growth, or etching, may be false even where they agree. This model missed our pass mark against published processes (70% of each outcome right, and temperatures within 50 K, better than guessing their median and 75% in order). So did an earlier version, whose cases guided its changes. It ran at its own doses, on flat faces, and is fitted to no case, but wasn't built blind to any. Growth counted, self-limited or not, at any temperature that the paper tried, unless one foreign solid stayed favoured. The figures are rev-vdW-DF2's. Its new cases are too few for a pass. Of 6 processes that grew the metal, it grew it in 3, but all of those are just old cases with one more dose. In 6 that grew an oxide or a nitride, it grew no metal, but nothing else either. For 7 precursors, its temperatures of decomposition were a mean 219 K from the published ones (42% of the absolute temperature; +162 K with its sign), or 120 K (23%; +40 K) if their carbon can become graphite, against 85 K for guessing their median. Many of the published ones are only upper bounds, and one is disputed. On the old cases, which are no test of the changes, it grew the metal in 19 of the 24 that did (RPBE in 4, and rev-vdW-DF2 in 2 if every adsorbate crowds every other), and wrongly in 3 of the 11 that didn't. It was off by 78 K (16%; +58 K) in 18 lowest reported temperatures of growth, against 47 K for guessing, and by 267 K (50%; +255 K) in 8 of decomposition, or 126 K (24%; +37 K) with graphite, against 86 K. Temperatures outside 50 to 650 °C count as those ends, and without graphite 9 of the 15 precursors didn't decompose below 650 °C. Most of the processes that grew the metal burn the ligands of Ru, Rh or Ir, and none confirms the model's growth from a chloride, or of a silicide or an aluminide. The model also missed our pass mark on published processes for Co, Cu, Ni, Pt, W and four nitrides, with no silicide or aluminide among them. They were listed beforehand, but the model was then changed after runs on closely related cycles, and a few weren't calculated. In rev-vdW-DF2 it grew the metal in 13 of 15 that did (7 if every adsorbate crowds every other, and 4 in RPBE), though two of those were only a Cu precursor's own decomposition. The count stayed at 13 until more of nitrogen's steps were added, which made it 14, but that came after these results had been seen, so the gain is no test. It grew the metal in just 2 of 12 more that had been set aside as poorer tests. It grew a conducting nitride in 2 of 10 that did, and only from 450 °C. Of 28 that gave an oxide, another nitride or nothing, it wrongly grew the conductor in 11 (4 with that crowding), and nothing in 14. With O₂ or O₃ as the only co-reactant, all 12 processes of Co, Cu, Ni and W really gave oxides, but it gave the metal in 7. It was off by a mean 122 K (23% of the absolute temperature; +89 K with its sign) in 11 lowest reported temperatures of growth, most of all on the nitrides, against 79 K for guessing their median. In 11 temperatures of decomposition, many only bounds and none on Cu or Ni, it was off by 264 K (51%; +264 K), or 135 K (26%; +84 K) with graphite, against 66 K. Those figures count as 650 °C the 2 that didn't grow below that, and the 7 that didn't decompose (1 with graphite)."], "members": [{"member": "Rh(100)", "note": "The precursor's carbon has no sink in the model's main runs, so any that stays shuts the face, and limits the growth by assumption. A lack of deposition by the precursor alone, or a window's upper end, is therefore no sign that it's stable. In the other limit, if its carbon can also become graphite with no barrier, which may be too easy, the precursor alone still stops up to 650 °C in rev-vdW-DF2. Other residues, or fragments that don't reach bare C, can still shut the face, so that is no sign of stability either. At 400 °C in optB88-vdW the cycles don't settle, but swing, and their mean is given. Such swings need the model's uniform layer, and may not be real. Near or below the simulated amounts of N*, DFT's layers rebuild the face or react, so their saturation is unsure, and a real face may go on reacting.", "rev-vdW-DF2": 0.0, "r²SCAN+rVV10": 0.0, "optB88-vdW": 0.0, "RPBE": 0.0}, {"member": "Rh(111)", "note": "With shared crowding, 25 K. At 375 °C rev-vdW-DF2 favours solid RhF3 after Rh(hfac)(CO)2, by 0.03 eV an atom. The model keeps such atoms on top, for another dose to remove, so a real film may be less pure, or that solid. The precursor's carbon has no sink in the model's main runs, so any that stays shuts the face, and limits the growth by assumption. A lack of deposition by the precursor alone, or a window's upper end, is therefore no sign that it's stable. In the other limit, if its carbon can also become graphite with no barrier, which may be too easy, the precursor alone still stops up to 650 °C in rev-vdW-DF2. Other residues, or fragments that don't reach bare C, can still shut the face, so that is no sign of stability either.", "rev-vdW-DF2": 100.0, "r²SCAN+rVV10": 50.0, "optB88-vdW": 100.0, "RPBE": 0.0}, {"member": "Rh(211)", "note": "With shared crowding, 50 K. At 375 °C rev-vdW-DF2 favours solid C after Rh(hfac)(CO)2, by 0.86 eV an atom. The model keeps such atoms on top, for another dose to remove, so a real film may be less pure, or that solid. In the model all sites are alike, and each fragment and top has the best place that was found, so on this face every site can act as the step's edge, and the terraces have no paths of their own. As the precursor lands, a ligand already lets go of much of its hold on the metal, so its binding includes that, and its first barriers aren't those of the whole molecule. Whether a search finds such a form is partly chance, and can make similar precursors' binding differ by over 2 eV. The precursor's carbon has no sink in the model's main runs, so any that stays shuts the face, and limits the growth by assumption. A lack of deposition by the precursor alone, or a window's upper end, is therefore no sign that it's stable. In the other limit, if its carbon can also become graphite with no barrier, which may be too easy, the precursor alone still stops up to 650 °C in rev-vdW-DF2. Other residues, or fragments that don't reach bare C, can still shut the face, so that is no sign of stability either. At 275 °C in optB88-vdW the cycles don't settle, but swing, and their mean is given. Such swings need the model's uniform layer, and may not be real.", "rev-vdW-DF2": 100.0, "r²SCAN+rVV10": 50.0, "optB88-vdW": 75.0, "RPBE": 175.0}], "agreement": {"margin": 25.0, "all methods but RPBE": {"on_each_member's_sign": {"agree": 2, "disagree": 0, "too_close_to_tell": 1}, "on_each_pair's_order": {"agree": 2, "disagree": 0, "too_close_to_tell": 1}}, "all methods": {"on_each_member's_sign": {"agree": 1, "disagree": 0, "too_close_to_tell": 2}, "on_each_pair's_order": {"agree": 1, "disagree": 0, "too_close_to_tell": 2}}, "r²SCAN+rVV10 against rev-vdW-DF2": {"on_each_member's_sign": {"agree": 2, "disagree": 0, "too_close_to_tell": 1}, "on_each_pair's_order": {"agree": 2, "disagree": 0, "too_close_to_tell": 1}, "mean_difference": -33.3, "mean_absolute_difference_as_percent_of_the_mean_size": 50.0, "mean_absolute_difference_in_changes_between_members_as_percent_of_their_mean_size": 50.0}, "optB88-vdW against rev-vdW-DF2": {"on_each_member's_sign": {"agree": 2, "disagree": 0, "too_close_to_tell": 1}, "on_each_pair's_order": {"agree": 2, "disagree": 0, "too_close_to_tell": 1}, "mean_difference": -8.33, "mean_absolute_difference_as_percent_of_the_mean_size": 12.5, "mean_absolute_difference_in_changes_between_members_as_percent_of_their_mean_size": 25.0}, "RPBE against rev-vdW-DF2": {"on_each_member's_sign": {"agree": 1, "disagree": 0, "too_close_to_tell": 2}, "on_each_pair's_order": {"agree": 1, "disagree": 0, "too_close_to_tell": 2}, "mean_difference": -8.33, "mean_absolute_difference_as_percent_of_the_mean_size": 87.5, "mean_absolute_difference_in_changes_between_members_as_percent_of_their_mean_size": 175.0}}}]}